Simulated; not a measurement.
{"material": "I-42d ZnSnP₂(110) on F-43m InP(110)", "family": "junctions of semiconductors and insulators", "design": {"substrate": "InP", "film": "ZnSnP2", "fit": 1}, "method": "One abrupt interface between two stoichiometric slabs in vacuum, at 0 K, with the film strained to the substrate. Indices are on the axes of each space group's standard setting. Each crystal was relaxed beforehand in r²SCAN+rVV10 in VASP. The learned potential PET-MAD ranked its faces and endings, and with D3 chose the arrangement, and but for magnetic metals and some other magnets set the film's thinning and inner displacements and each slab's far face, which DFT holds as they are. r²SCAN+rVV10 in our DFT code (PAW, 480 eV, dipole correction) relaxed up to 6 Å on each side of the interface, and the same atoms of each slab alone, for up to three pairs of endings. The values are those of the pair with the highest work of separation less the cost of its two cuts, which is the potential's less what the bare slabs gain in DFT. Band edges are those of the unstrained bulk crystals in HSE06, plus any spin–orbit shift from r²SCAN in VASP, lined up by the atoms' potentials in each slab's middle, and followed to the interface along any field there.", "check_against_measurements": {"summary": "The valence offsets were compared with published measurements on 103 pairs, whatever face was measured, and the conduction offsets on 40, many of them derived from measured gaps. They were 0.91 and 0.93 eV off (root mean square). Half of the valence offsets were within 0.38 eV, but 19 missed by over 1 eV, and the worst by 3.9 eV. Sorted afterwards, those with a face that is said to be made neutral by a partly filled plane, or with a warning of a field, did no better than predicting no change, and those with a gap of over 6 eV were about 1.2 eV off. The work and the dipole are unchecked. About a fifth of the library was added after this comparison: most of its magnets, ordered alloys and semimetals, every crystal of over 24 atoms, and those with Pr, Nd or a noble gas.", "properties": {"valence offset": {"bar": "missed, with a mean error in a change of 0.92 eV, against a bar of 0.35 and 1.76 for predicting no change", "least_change_taken_as_resolved": "0.95 eV"}, "conduction offset": {"bar": "missed, with a mean error in a change of 0.70 eV, against a bar of 0.35 and 1.42 for predicting no change", "least_change_taken_as_resolved": "0.95 eV"}}}, "known_limit": "Our DFT code often warns that a k-mesh, which is shifted off Γ, lacks the crystal's symmetry. For 107 bulk crystals with that warning, the HSE06 gaps were within 0.1 eV of VASP's. Its effect on the slabs is untested.", "warnings": ["Nothing tests how far the two crystals would react in time, or whether this interface could be grown. Other faces, endings or oxygen contents can give very different values."], "substrate": {"formula": "InP", "space_group": "F-43m", "lattice_lengths_A": [5.886, 5.886, 5.886], "face": "(110)", "cells_in_the_ending": 1, "outer_planes_before_relaxing": "InP, InP at 2.1 Å", "on_the_relaxed_bare_face": "each element's outermost atom lies at a depth of 0.0 Å for P and 0.7 Å for In", "hse06_gap_eV": 1.38, "r2scan_rvv10_gap_without_spin_orbit_coupling_eV": 1.06, "spin_orbit_coupling_included": true, "bare_ionisation_energy_eV": 5.62, "bare_electron_affinity_eV": 4.23}, "film": {"formula": "ZnSnP2", "space_group": "I-42d", "lattice_lengths_A": [5.631, 5.631, 11.285], "face": "(110)", "cells_in_the_ending": 1, "outer_planes_before_relaxing": "ZnSnP₂, ZnSnP₂ at 2.1 Å", "on_the_relaxed_bare_face": "each element's outermost atom lies at a depth of 0.0 Å for P, 0.6 Å for Zn and 0.6 Å for Sn", "note": "The lattice lengths are the unstrained crystal's, and the bare levels the strained film's.", "hse06_gap_eV": 1.72, "r2scan_rvv10_gap_without_spin_orbit_coupling_eV": 1.29, "spin_orbit_coupling_included": true, "bare_ionisation_energy_eV": 5.71, "bare_electron_affinity_eV": 3.99}, "fit": "1 cell of ZnSnP₂(110) on 2 of InP(110), with [1-1-1] along [1-1-2], in 49.0 Å² and 92 atoms; the film is strained by +4.5% and +4.3% in the plane and −2.2% along its normal", "values": {"valence_offset_eV": 0.05, "conduction_offset_eV": 0.38, "work_of_separation_J_per_m2": 1.73, "shortest_distance_across_A": 2.36, "interface_dipole_eV": 0.14, "alignment": "between types I and II, as the two valence edges are nearly level"}, "standard_errors": {}, "definitions": {"valence_offset_eV": "The film's valence edge less the substrate's.", "conduction_offset_eV": "The film's conduction edge less the substrate's.", "work_of_separation_J_per_m2": "The energy to part the interface into two relaxed slabs, with the film still strained.", "shortest_distance_across_A": "The shortest distance between an atom of the substrate and one of the film.", "interface_dipole_eV": "How far joining raises the film's levels against the substrate's, from where a common vacuum level puts them."}, "search": ["the learned potential PET-MAD, with D3's dispersion, relaxed 32 placings, and has a work of separation of 1.74 J/m² for this one", "InP ends, before relaxing and in one cell of its face, in InP, InP at 2.1 Å", "ZnSnP₂ ends, before relaxing and in one cell of its face, in ZnSnP₂, ZnSnP₂ at 2.1 Å"], "other_endings": [], "bonding": "shortest distance across 2.36 Å (Zn–P, the film's atom first); contacts within 1.17 times their covalent radii and 0.7 Å of both atoms' shortest: Zn–P 2.0 per nm² at 2.36 Å, Sn–P 2.0 per nm² at 2.54 Å, P–In 4.1 per nm² at 2.54–2.58 Å", "structure": {"cell_A": [[4.162, 5.886, 0.0], [-4.162, 5.886, 0.0], [0.0, 0.0, 57.6]], "symbols": "In P In P In P In P In P In P In P In P In P In P In P In P In P In P In P In P In P In P In P In P In P In P P Zn Sn P P Zn Sn P P Zn Sn P P Zn Sn P P Zn Sn P P Zn Sn P P Zn Sn P P Zn Sn P P Zn Sn P P Zn Sn P P Zn Sn P P Zn Sn P", "substrate_atoms": 44, "positions_from_the_learned_potential_A": [[-0.0, 11.35, 7.17], [2.08, 4.23, 6.51], [-2.08, 8.82, 8.73], [0.0, 1.47, 8.83], [0.0, 11.75, 10.93], [2.08, 4.38, 10.87], [2.08, 2.94, 12.97], [0.0, 1.47, 12.97], [0.0, 0.0, 15.05], [2.08, 4.41, 15.05], [2.08, 2.94, 17.13], [0.0, 1.47, 17.13], [0.0, 0.0, 19.21], [2.08, 4.41, 19.21], [2.08, 2.94, 21.3], [0.0, 1.47, 21.3], [-0.0, 11.77, 23.37], [2.08, 4.41, 23.37], [2.09, 2.96, 25.48], [0.01, 1.47, 25.44], [4.11, 5.87, 27.51], [2.07, 4.36, 27.59], [-0.0, 5.47, 7.17], [-2.08, 4.23, 6.51], [2.08, 8.82, 8.73], [0.0, 7.35, 8.83], [0.0, 5.87, 10.93], [-2.08, 4.38, 10.87], [-2.08, 2.94, 12.97], [0.0, 7.36, 12.97], [0.0, 5.89, 15.05], [-2.08, 4.41, 15.05], [-2.08, 2.94, 17.13], [0.0, 7.36, 17.13], [0.0, 5.89, 19.21], [-2.08, 4.41, 19.21], [-2.08, 2.94, 21.3], [0.0, 7.36, 21.3], [0.01, 5.88, 23.37], [-2.08, 4.42, 23.37], [2.08, 8.81, 25.44], [-0.01, 7.35, 25.45], [0.06, 5.91, 27.56], [-2.07, 4.43, 27.51], [2.13, 4.44, 51.03], [0.08, 11.45, 50.5], [-0.08, 5.54, 50.49], [-2.13, 4.36, 51.09], [-0.08, 1.55, 49.07], [-2.06, 3.02, 49.08], [-2.07, 8.83, 48.99], [0.12, 7.47, 48.91], [-1.99, 4.47, 47.13], [0.01, 5.92, 47.02], [0.0, 0.01, 47.03], [2.0, 4.47, 46.95], [-0.08, 7.43, 45.17], [2.09, 2.98, 45.09], [-2.08, 2.96, 45.09], [0.09, 1.54, 45.01], [2.17, 4.49, 43.22], [0.0, 0.04, 43.14], [0.01, 5.9, 43.14], [-2.16, 4.49, 43.06], [-0.08, 1.54, 41.28], [-2.07, 2.98, 41.2], [2.09, 2.96, 41.2], [0.09, 7.43, 41.12], [-1.99, 4.49, 39.33], [0.0, 5.92, 39.25], [0.01, 0.02, 39.25], [2.0, 4.49, 39.17], [-0.08, 7.43, 37.38], [2.09, 2.98, 37.31], [-2.08, 2.96, 37.3], [0.09, 1.54, 37.22], [2.17, 4.49, 35.44], [0.0, 0.04, 35.36], [0.01, 5.9, 35.36], [-2.16, 4.49, 35.28], [-0.08, 1.55, 33.5], [-2.08, 2.98, 33.41], [2.09, 2.96, 33.41], [0.09, 7.43, 33.33], [-1.98, 4.5, 31.54], [0.02, 5.94, 31.45], [-4.16, 5.89, 31.5], [2.0, 4.49, 31.39], [-0.09, 7.42, 29.6], [-2.01, 8.88, 29.52], [2.03, 8.82, 29.56], [0.1, 1.6, 29.52]], "relaxed_positions_A": [[-0.0, 11.35, 7.17], [2.08, 4.23, 6.51], [-2.08, 8.82, 8.73], [0.0, 1.47, 8.83], [0.0, 11.75, 10.93], [2.08, 4.38, 10.87], [2.08, 2.94, 12.97], [0.0, 1.47, 12.97], [0.0, 0.0, 15.05], [2.08, 4.41, 15.05], [2.08, 2.94, 17.13], [0.0, 1.47, 17.13], [0.0, 0.0, 19.21], [2.08, 4.41, 19.21], [2.08, 2.94, 21.3], [0.0, 1.47, 21.3], [-0.0, 11.77, 23.37], [2.08, 4.41, 23.37], [2.09, 2.96, 25.48], [0.01, 1.47, 25.44], [4.11, 5.87, 27.51], [2.07, 4.36, 27.59], [-0.0, 5.47, 7.17], [-2.08, 4.23, 6.51], [2.08, 8.82, 8.73], [0.0, 7.35, 8.83], [0.0, 5.87, 10.93], [-2.08, 4.38, 10.87], [-2.08, 2.94, 12.97], [0.0, 7.36, 12.97], [0.0, 5.89, 15.05], [-2.08, 4.41, 15.05], [-2.08, 2.94, 17.13], [0.0, 7.36, 17.13], [0.0, 5.89, 19.21], [-2.08, 4.41, 19.21], [-2.08, 2.94, 21.3], [0.0, 7.36, 21.3], [0.01, 5.88, 23.37], [-2.08, 4.42, 23.37], [2.08, 8.81, 25.44], [-0.01, 7.35, 25.45], [0.06, 5.91, 27.56], [-2.07, 4.43, 27.51], [2.13, 4.44, 51.03], [0.08, 11.45, 50.5], [-0.08, 5.54, 50.49], [-2.13, 4.36, 51.09], [-0.08, 1.55, 49.07], [-2.06, 3.02, 49.08], [-2.07, 8.83, 48.99], [0.12, 7.47, 48.91], [-1.99, 4.47, 47.13], [0.01, 5.92, 47.02], [0.0, 0.01, 47.03], [2.0, 4.47, 46.95], [-0.08, 7.43, 45.17], [2.09, 2.98, 45.09], [-2.08, 2.96, 45.09], [0.09, 1.54, 45.01], [2.17, 4.49, 43.22], [0.0, 0.04, 43.14], [0.01, 5.9, 43.14], [-2.16, 4.49, 43.06], [-0.08, 1.54, 41.28], [-2.07, 2.98, 41.2], [2.09, 2.96, 41.2], [0.09, 7.43, 41.12], [-1.99, 4.49, 39.33], [0.0, 5.92, 39.25], [0.01, 0.02, 39.25], [2.0, 4.49, 39.17], [-0.08, 7.43, 37.38], [2.09, 2.98, 37.31], [-2.08, 2.96, 37.3], [0.09, 1.54, 37.22], [2.17, 4.49, 35.44], [0.0, 0.04, 35.36], [0.01, 5.9, 35.36], [-2.16, 4.49, 35.28], [-0.08, 1.55, 33.5], [-2.08, 2.98, 33.41], [2.09, 2.96, 33.41], [0.09, 7.43, 33.33], [-1.98, 4.5, 31.54], [0.02, 5.94, 31.45], [-4.16, 5.89, 31.5], [2.0, 4.49, 31.39], [-0.09, 7.42, 29.6], [-2.01, 8.88, 29.52], [2.03, 8.82, 29.56], [0.1, 1.6, 29.52]], "largest_force_eV_per_A": 0.066}, "run_times": ["structure search with the learned potential PET-MAD and D3 (92 atoms): 179 s on 16 vCPUs (AMD EPYC).", "r²SCAN+rVV10 potentials and edges of a bulk crystal in our DFT code, 2 runs (2 to 8 atoms): 7 to 13 s each on 16 vCPUs (AMD EPYC, Intel Xeon).", "HSE06 band edges of a bulk crystal in our DFT code, 2 runs (2 to 8 atoms): 9 to 19 s each on 16 vCPUs (AMD EPYC, Intel Xeon).", "r²SCAN+rVV10 relaxation of a slab in our DFT code, 3 runs (44 to 92 atoms): 72 to 110 s each on 16 vCPUs (AMD EPYC).", "r²SCAN+rVV10 single point of a slab in our DFT code, 3 runs (44 to 92 atoms): 39 to 129 s each on 16 vCPUs (AMD EPYC, Intel Xeon)."]}